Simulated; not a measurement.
{"formula": "Ca2Sc2Si2O", "space_group": "I4/mmm", "property": "Bader charges", "method": {"name": "r²SCAN, with Bader's analysis of the density", "program": "our DFT code", "known_error": "In our tests on over 100 crystals, our DFT code's and VASP's mean charges of an element differed by 0.01 e in the median, and by about 0.3 e at most, in perchlorates, where our DFT code's match a calculation with all the electrons."}, "notes": ["A Bader charge is not an oxidation state: in a salt it's usually smaller, and in an alloy it also counts how the atoms share the space.", "Our own script averages the atoms' charges, and gives any maximum of the density on a bond between two like atoms of a non-metal or metalloid to those atoms.", "Electrons between the atoms, as in an electride, count as an atom's unless the density has a maximum there."], "caution": "The crystal's structure or ground state is in some doubt; see the notes after the results.", "values": {"mean_charges_e": {"Ca": 1.39, "Sc": 1.6, "Si": -2.25, "O": -1.5}, "mean_basin_volumes_Å3": {"Ca": 14.9, "Sc": 10.9, "Si": 39.3, "O": 12.9}}, "structure": {"cell": {"a": 4.308, "c": 15.423}, "sites": [["Ca", "4e", 0, 0, 0.1716], ["Sc", "4c", 0, 0.5, 0], ["Si", "4e", 0, 0, 0.3762], ["O", "2a", 0, 0, 0]], "relaxed_in": "r²SCAN", "starting_structure": "a guess, made by putting other elements into a known structure and scaling its cell"}, "ground_state": {"method": "r²SCAN", "program": "our DFT code", "energy_above_hull_meV_per_atom": 0, "magnetic_order": "none"}, "notes_on_the_results": {"notes": ["The remaining notes are on the crystal's structure and ground state.", "The ground state's bands, in r²SCAN, touch or overlap only slightly, and that functional can close a real gap."]}, "run_times": {"this_property": ["Our DFT code, r²SCAN single point with Bader charges (7 atoms, 800 k-points): 14 s on 4 vCPUs (AMD EPYC)."]}}